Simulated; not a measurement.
{"series": "Local modes of N_O–H_i(+1) across hosts", "what_changes": "the host", "about": "These values are gathered from the members' own records, and the series may have further members that aren't given here. A pair of members is compared in the methods that have both. The methods disagree on it if two put it in opposite orders, each by more than any stated margin, and it's otherwise too close to tell if one is within that margin. Signs are counted likewise. A percentage is null where the mean size is within the margin. Agreement between methods doesn't show that they're right.", "quantities": [{"quantity": "the harmonic wavenumber of the highest local vibrational mode of the defect's light atoms and their neighbours, in cm⁻¹", "methods_and_checks": ["Plane-wave PAW DFT in VASP, by finite displacements, in cells of 64 to 224 sites. Each method relaxes the defect itself, on one fixed lattice. A mode counts as local only outside the host's phonon bands, so a defect with none may still vibrate faster than one whose mode lies in a gap between them. Another method's value is for the mode that is highest in r²SCAN, though it may not be that method's own highest. It's r²SCAN's value times their ratio, which may be from a smaller cell or fewer k-points. A small v is a vacancy. For modes of H, r²SCAN passed a check against 43 measured lines, mostly stretches, in Si, Ge, III–V and II–VI compounds and oxides. Taking the anharmonic fundamental where one is given, it was 3.3% off on average and 12% at worst, and its changes between defects in one host were 15% off, with the right sign in all 61 that were over 3%. Ten of those stretches have only a harmonic value, which was 5% too high on average. With the same anharmonic shifts, HSE06 was about 4% off (mostly too high), PBEsol 6% (mostly too low) and RPBE 3%."], "members": [{"member": "quartz-type GeO₂", "note": "In r²SCAN it lies 230% above the host's phonon bands. The light atom with the largest share is H (93%), which is nearest to N at 1.04 Å.", "r²SCAN": 3250.0, "HSE06": 3285.0, "PBEsol": 3065.0, "RPBE": 3228.0}, {"member": "rock-salt MgO", "note": "In r²SCAN it lies 371% above the host's phonon bands. The light atom with the largest share is H (93%), which is nearest to N at 1.02 Å and Mg at 1.88 Å.", "r²SCAN": 3310.0, "HSE06": 3325.0, "PBEsol": 3183.0, "RPBE": 3259.0}, {"member": "rutile GeO₂", "note": "In r²SCAN it lies 283% above the host's phonon bands. The light atom with the largest share is H (94%), which is nearest to O at 0.99 Å.", "r²SCAN": 3305.0, "HSE06": 3395.0, "PBEsol": 2989.0, "RPBE": 3150.0}, {"member": "α-Al₂O₃", "note": "In r²SCAN it lies 276% above the host's phonon bands. The light atom with the largest share is H (94%), which is nearest to N at 1.03 Å.", "r²SCAN": 3301.0, "HSE06": 3330.0, "PBEsol": 3127.0, "RPBE": 3220.0}, {"member": "α-quartz SiO₂", "note": "In r²SCAN it lies 172% above the host's phonon bands. The light atom with the largest share is H (93%), which is nearest to N at 1.03 Å.", "r²SCAN": 3329.0, "HSE06": 3352.0, "PBEsol": 3212.0, "RPBE": 3323.0}], "agreement": {"margin": 10.0, "all methods": {"on_each_member's_sign": {"agree": 5, "disagree": 0}, "on_each_pair's_order": {"agree": 4, "disagree": 4, "too_close_to_tell": 2}}, "HSE06 against r²SCAN": {"on_each_member's_sign": {"agree": 5, "disagree": 0}, "on_each_pair's_order": {"agree": 6, "disagree": 1, "too_close_to_tell": 3}, "mean_difference": 38.4, "mean_absolute_difference_as_percent_of_the_mean_size": 1.2, "mean_absolute_difference_in_changes_between_members_as_percent_of_their_mean_size": 97.0}, "PBEsol against r²SCAN": {"on_each_member's_sign": {"agree": 5, "disagree": 0}, "on_each_pair's_order": {"agree": 6, "disagree": 1, "too_close_to_tell": 3}, "mean_difference": -184.0, "mean_absolute_difference_as_percent_of_the_mean_size": 5.6, "mean_absolute_difference_in_changes_between_members_as_percent_of_their_mean_size": 273.1}, "RPBE against r²SCAN": {"on_each_member's_sign": {"agree": 5, "disagree": 0}, "on_each_pair's_order": {"agree": 5, "disagree": 1, "too_close_to_tell": 4}, "mean_difference": -63.0, "mean_absolute_difference_as_percent_of_the_mean_size": 1.9, "mean_absolute_difference_in_changes_between_members_as_percent_of_their_mean_size": 213.8}}}]}